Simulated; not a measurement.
{"step": "CHNH2* → CHNH* + H*", "face": "Ru(10-11)", "method": "r²SCAN+rVV10 single points in two plane-wave PAW programs, our DFT code and VASP 6.6.1 (at 600 eV, mostly on its GW or hard potentials, with real-space projectors and from a rough start in RPBE), on a saddle and the minima on its two sides, as rev-vdW-DF2 made them from a learned potential's path. They share the slab of 56 atoms, the k-mesh and the smearing. Both values are without spin, so that they can be compared. rev-vdW-DF2 found no moment at the saddle, though r²SCAN may have a lower, magnetic state. The minima needn't be the lowest states of the reactants and products, and a star marks what is adsorbed. This tests the programs, and says nothing of the functional's own error.", "bonded": {"before": "C to 2 Ru; N to 1 Ru", "top": "C to 2 Ru; N to 2 Ru; H to 1 Ru", "after": "C to 2 Ru; N to 2 Ru; H to 3 Ru"}, "top_above_the_minimum_before_it_eV": {"our DFT code": 0.448, "VASP": 0.445, "difference": "0.003 eV, 0.7% of their mean size"}, "top_above_the_minimum_after_it_eV": {"our DFT code": 1.457, "VASP": 1.458, "difference": "0.001 eV, 0.1% of their mean size"}, "run_times": ["r²SCAN+rVV10 single point on a slab in our DFT code, with a search for lower electronic states, 3 runs (61 atoms): 107 to 280 s each on 16 vCPUs (AMD EPYC, Intel Xeon)."]}